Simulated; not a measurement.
{"series": "Pairs of a vacancy of N with a defect on a site of B in zinc-blende BN, at the charge -1", "what_changes": "the partner", "about": "These values are gathered from the members' own records, and the series may have further members that aren't given here. A pair of members is compared in the methods that have both. The methods disagree on it if two put it in opposite orders, each by more than any stated margin, and it's otherwise too close to tell if one is within that margin. Signs are counted likewise. A percentage is null where the mean size is within the margin. Agreement between methods doesn't show that they're right.", "quantities": [{"quantity": "the relaxation volume with the Fermi level tied to the valence band's edge, in Å³", "methods_and_checks": ["Plane-wave PAW DFT, from supercells' stresses, with each method on its own lattice. Against measurements, and as a share of their mean size, HSE06 missed the volumes of 12 dopants in Si, Ge, GaAs and diamond by 20% on average, the pressure shifts of 16 levels in Si, Ge, GaAs and InP by 19%, and the traceless dipoles of 6 defects in Si and diamond by 26%, with every clear sign right. Most of those levels' shifts are largely the band's own. No other host was checked, and so no oxide or nitride."], "members": [{"member": "Mg on a site of B", "HSE06": 6.1, "DD-r²SCAN": 6.1, "r²SCAN": 6.2}, {"member": "a vacancy of B", "HSE06": -1.1, "DD-r²SCAN": -1.0, "r²SCAN": -1.1}], "agreement": {"margin": 0.7, "all methods": {"on_each_member's_sign": {"agree": 2, "disagree": 0}, "on_each_pair's_order": {"agree": 1, "disagree": 0}}, "DD-r²SCAN against HSE06": {"on_each_member's_sign": {"agree": 2, "disagree": 0}, "on_each_pair's_order": {"agree": 1, "disagree": 0}, "mean_difference": 0.05, "mean_absolute_difference_as_percent_of_the_mean_size": 1.4, "mean_absolute_difference_in_changes_between_members_as_percent_of_their_mean_size": 1.4}, "r²SCAN against HSE06": {"on_each_member's_sign": {"agree": 2, "disagree": 0}, "on_each_pair's_order": {"agree": 1, "disagree": 0}, "mean_difference": 0.05, "mean_absolute_difference_as_percent_of_the_mean_size": 1.4, "mean_absolute_difference_in_changes_between_members_as_percent_of_their_mean_size": 1.4}}}]}